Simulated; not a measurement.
{"series": "The ideal strength of hcp crystals in compression along [1 0 -1 0]", "what_changes": "the crystal", "about": "These values are gathered from the members' own records, and the series may have further members that aren't given here. A pair of members is compared in the methods that have both. The methods disagree on it if two put it in opposite orders, each by more than any stated margin, and it's otherwise too close to tell if one is within that margin. Signs are counted likewise. A percentage is null where the mean size is within the margin. Agreement between methods doesn't show that they're right.", "quantities": [{"quantity": "the peak stress, in GPa", "methods_and_checks": ["The ideal strength is the first peak of the true stress against the engineering strain, along a path that keeps the cell's periodicity and the symmetry that the load leaves. It is an upper bound for a crystal with no defects, and real ones usually fail far below it. Each functional followed its own path in VASP 6.6.1 (a patched build). Values of this sort haven't been checked against measurements."], "members": [{"member": "hcp Co", "note": "The functionals peak at very different strains, so they may not fail in the same way. r²SCAN wrongly puts hcp Co 33 meV an atom above fcc, and in it the basal planes gain about 4 meV an atom by pairing up, even with no load. Where the load's symmetry allows, its path falls into that form, so an early peak of its own is probably the functional's fault.", "PBEsol": 24.0, "r2SCAN": 4.69, "RPBE": 16.1}, {"member": "hcp Ru", "note": "In r²SCAN the path becomes unstable at about 10.1% strain and 61.8 GPa, which is 92% of its highest stress, by a soft phonon at q = (0, 0.5, 0.5). Beyond that the crystal would leave this path. It may fail there, or turn into a less symmetric form that carries more, which wasn't followed.", "r2SCAN": 67.1, "PBEsol": 69.2, "RPBE": 60.4}], "agreement": {"margin": 0.2, "all methods": {"on_each_member's_sign": {"agree": 2, "disagree": 0}, "on_each_pair's_order": {"agree": 1, "disagree": 0}}, "r2SCAN against PBEsol": {"on_each_member's_sign": {"agree": 2, "disagree": 0}, "on_each_pair's_order": {"agree": 1, "disagree": 0}, "mean_difference": -10.7, "mean_absolute_difference_as_percent_of_the_mean_size": 23.0, "mean_absolute_difference_in_changes_between_members_as_percent_of_their_mean_size": 38.1}, "RPBE against PBEsol": {"on_each_member's_sign": {"agree": 2, "disagree": 0}, "on_each_pair's_order": {"agree": 1, "disagree": 0}, "mean_difference": -8.35, "mean_absolute_difference_as_percent_of_the_mean_size": 17.9, "mean_absolute_difference_in_changes_between_members_as_percent_of_their_mean_size": 2.0}}}, {"quantity": "the strain at the peak, in per cent", "methods_and_checks": ["The ideal strength is the first peak of the true stress against the engineering strain, along a path that keeps the cell's periodicity and the symmetry that the load leaves. It is an upper bound for a crystal with no defects, and real ones usually fail far below it. Each functional followed its own path in VASP 6.6.1 (a patched build). Values of this sort haven't been checked against measurements."], "members": [{"member": "hcp Co", "note": "The functionals peak at very different strains, so they may not fail in the same way. r²SCAN wrongly puts hcp Co 33 meV an atom above fcc, and in it the basal planes gain about 4 meV an atom by pairing up, even with no load. Where the load's symmetry allows, its path falls into that form, so an early peak of its own is probably the functional's fault.", "PBEsol": 8.4, "r2SCAN": 3.0, "RPBE": 7.4}, {"member": "hcp Ru", "note": "In r²SCAN the path becomes unstable at about 10.1% strain and 61.8 GPa, which is 92% of its highest stress, by a soft phonon at q = (0, 0.5, 0.5). Beyond that the crystal would leave this path. It may fail there, or turn into a less symmetric form that carries more, which wasn't followed.", "r2SCAN": 12.0, "PBEsol": 12.0, "RPBE": 12.0}], "agreement": {"margin": 2.0, "all methods": {"on_each_member's_sign": {"agree": 2, "disagree": 0}, "on_each_pair's_order": {"agree": 1, "disagree": 0}}, "r2SCAN against PBEsol": {"on_each_member's_sign": {"agree": 2, "disagree": 0}, "on_each_pair's_order": {"agree": 1, "disagree": 0}, "mean_difference": -2.7, "mean_absolute_difference_as_percent_of_the_mean_size": 26.5, "mean_absolute_difference_in_changes_between_members_as_percent_of_their_mean_size": 150.0}, "RPBE against PBEsol": {"on_each_member's_sign": {"agree": 2, "disagree": 0}, "on_each_pair's_order": {"agree": 1, "disagree": 0}, "mean_difference": -0.5, "mean_absolute_difference_as_percent_of_the_mean_size": 4.9, "mean_absolute_difference_in_changes_between_members_as_percent_of_their_mean_size": 27.8}}}]}